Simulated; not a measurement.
{"formula": "NbTe3", "space_group": "P2_1/m", "property": "plasma frequency and Fermi velocity", "method": {"name": "r²SCAN+rVV10", "program": "The DFT code and BoltzTraP2 26.3.1", "known_error": "In our tests on 28 metals, its plasma frequencies missed the measured ones by 13% in the median and were mostly too high, most of all in the magnets Fe and FeSn, at 1.7 and 2.6 times the measured."}, "notes": ["BoltzTraP2 interpolated the bands from 1716 irreducible k-points. The sums over the Fermi surface are at 300 K, without spin–orbit coupling. The plasma frequency is Drude's, unscreened. All electrons are taken to have one mean free path λ, which isn't calculated. Correlations that make electrons heavier are left out."], "structure": {"cell": {"a": 10.927, "b": 3.722, "c": 17.126, "beta": 108.25}, "sites": [["Nb", "2e", 0.1541, 0.25, 0.1165], ["Nb", "2e", 0.1799, 0.25, 0.7887], ["Nb", "2e", 0.793, 0.25, 0.466], ["Te", "2e", 0.0257, 0.25, 0.2445], ["Te", "2e", 0.0573, 0.25, 0.592], ["Te", "2e", 0.0559, 0.25, 0.9327], ["Te", "2e", 0.2467, 0.25, 0.4167], ["Te", "2e", 0.417, 0.25, 0.5757], ["Te", "2e", 0.6645, 0.25, 0.0966], ["Te", "2e", 0.6686, 0.25, 0.9189], ["Te", "2e", 0.6834, 0.25, 0.2833], ["Te", "2e", 0.7017, 0.25, 0.7616]], "relaxed_in": "r²SCAN+rVV10", "starting_structure": "a guess, made by putting other elements into another crystal's structure, and relaxing or resizing it with learned potentials"}, "values": {"plasma_frequency_eV": 1.52, "rms_fermi_velocity_1e5_m_per_s": 3.32, "resistivity_times_mean_free_path_1e-16_ohm_m2": 73.7, "lowest_plasma_frequency_eV": 0.62, "highest_plasma_frequency_eV": 2.36, "resistivity_times_mean_free_path_along_best_axis_1e-16_ohm_m2": 31.5, "resistivity_times_mean_free_path_along_worst_axis_1e-16_ohm_m2": 377}, "ground_state": {"method": "r²SCAN+rVV10", "program": "dft", "energy_above_hull_meV_per_atom": 15, "magnetic_order": "none"}, "notes_on_the_results": {"notes": ["The plasma frequency is 2.36 eV along b, 0.99 at 17° from a and 0.62 at 17° from the normal to the ab plane, with a root mean square of 1.52. On their own k-mesh, these sums have 0.22 states per eV and atom at the Fermi level.", "The resistivity times λ is 31.5 × 10⁻¹⁶ Ω m² along b, 158 at 19° from a and 377 at 19° from the normal to the ab plane, with a harmonic mean of 73.7."]}, "run_times": {"this_property": ["r²SCAN+rVV10 single point with band energies, 11 runs (24 atoms, 72 k-points): from 70 s (bands at 92 k-points) to 6.9 min (bands at 626 k-points) on 16 vCPUs, summing to 39 min.", "BoltzTraP2, band interpolation and Boltzmann transport, 5 runs (24 atoms, 10 bands): from 2 s (40 irreducible k-points) to 17 s (1,716 irreducible k-points) on 4 vCPUs (AMD EPYC), summing to 26 s.", "Together these used 10 vCPU-hours."]}}